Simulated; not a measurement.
{"formula": "Na3YF7", "space_group": "Cm", "property": "band gap", "method": {"name": "HSE06, without phonons or spin–orbit coupling", "program": "dft", "known_error": "In our tests HSE06 and r²SCAN disagreed on which magnets are half-metals, as on Co₂MnSi and Co₂FeSi, and we have no test of one spin's gap against measurement."}, "notes": ["HSE06 exaggerates a metal's splitting of the spins, and can make a half-metal of one that really has no such gap, or no moments.", "The calculation keeps the crystal's symmetry, so it could miss a gap that needs orbitals or charges to order, or atoms to pair.", "The remaining notes are on the crystal's structure and ground state.", "r²SCAN can give a metal moments that are too large, or that the real one lacks, and can choose the wrong order."], "caution": "The crystal's structure or ground state is in some doubt; see the notes after the results.", "values": {"band_gap_eV": 0.0, "gap_of_one_spin_eV": 9.27, "sizes_of_the_largest_moments_within_atomic_spheres_μB": {"F": 0.27}}, "structure": {"cell": {"a": 8.12, "b": 7.847, "c": 6.205, "beta": 130.63}, "sites": [["Na", "2a", 0, 0, 0], ["Na", "4b", 0.0036, 0.278, 0.5675], ["Y", "2a", 0.5662, 0, 1.128], ["F", "2a", -0.0997, 0, 0.5261], ["F", "2a", 0.363, 0, 0.2388], ["F", "2a", 0.6762, 0, 0.8888], ["F", "4b", 0.1191, 0.2327, 0.3015], ["F", "4b", 0.3659, 0.2115, 0.8109]], "relaxed_in": "r²SCAN", "starting_structure": "a guess, made by putting other elements into another crystal's structure, and relaxing or resizing it with learned potentials"}, "ground_state": {"method": "r²SCAN", "program": "dft", "energy_above_hull_meV_per_atom": 74, "band_gap_eV": 0.0, "magnetic_order": "ferromagnetic", "kind_of_order_is_decided_in_this_method": false}, "notes_on_the_results": {"notes": ["The bands touch, cross or nearly do, so any gap is under 0.05 eV.", "The band edges aren't followed once the gap has closed, so how far the bands overlap or have crossed is unknown.", "It is a half-metal in HSE06: the majority spin has a gap of 9.27 eV, with the Fermi level about 1.9 eV above the gap's lower edge.", "In r²SCAN it is a half-metal too.", "The remaining notes are on the crystal's structure and ground state.", "The crystal's relaxation moved far from the starting structure.", "The magnetic order is undecided, since the lowest states are too close to rank with confidence.", "The crystal's carriers and moments are those of holes in its anions' p bands. A functional without exact exchange spreads such holes too far, and so can a hybrid on the same symmetric structure. A real crystal would probably trap them, on single anions or in bonds between two, and not be a magnetic metal."]}, "run_times": {"this_property": ["HSE06 single point with band energies (11 atoms, 5×5×5 k-mesh, bands at 4 k-points, spin-polarised): 91 s on 16 vCPUs (Intel Xeon)."]}}